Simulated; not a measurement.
{"formula": "Ba3Tm2ReO9", "space_group": "P-3m1", "property": "Bader charges", "method": {"name": "r²SCAN, with Bader's analysis of the density", "program": "our DFT code", "known_error": "In our tests on ten compounds of lanthanides with 4f in the core, our DFT code's charge on the lanthanide was 0.03 to 0.08 e higher than VASP's, and no other element's differed by more."}, "notes": ["Sites are numbered by element in the order of the structure's list, and are given only where an element's atoms differ by 0.05 e or more.", "A Bader charge is not an oxidation state: in a salt it's usually smaller, and in an alloy it also counts how the atoms share the space.", "Our own script averages the atoms' charges, and gives any maximum of the density on a bond between two like atoms of a non-metal or metalloid to those atoms.", "Electrons between the atoms, as in an electride, count as an atom's unless the density has a maximum there.", "The values leave out spin–orbit coupling.", "The remaining notes are on the crystal's structure and ground state.", "Tm is calculated as trivalent, with its 4f electrons held in the core, so their moment and levels are left out. Its PAW file is pslibrary's, regenerated with an added f projector that was set by agreement with VASP.", "Without a U, r²SCAN can turn an insulating oxide or halide with moments into a metal.", "The ground state's values with spin–orbit coupling are our DFT code's without it, plus the changes that VASP finds in r²SCAN, since our DFT code can't add it with our PAW files that hold 4f electrons in the core.", "The magnetic orders were compared without spin–orbit coupling, which is strong on Re, and can change which is lowest.", "r²SCAN can give a metal moments that are too large, or that the real one lacks, and can choose the wrong order."], "caution": "The crystal's structure or ground state is in some doubt; see the notes after the results.", "structure": {"cell": {"a": 5.973, "c": 7.269}, "sites": [["Ba", "1a", 0, 0, 0], ["Ba", "2d", "1/3", "2/3", 0.3178], ["Tm", "2d", "1/3", "2/3", 0.8308], ["Re", "1b", 0, 0, 0.5], ["O", "3e", 0.5, 0, 0], ["O", "6i", 0.1537, 0.8463, 0.6486]], "relaxed_in": "r²SCAN", "starting_structure": "a guess, made by putting other elements into another crystal's structure, and relaxing or resizing it with learned potentials"}, "values": {"mean_charges_e": {"Ba": 1.58, "Tm": 2.14, "Re": 2.85, "O": -1.32}, "charges_of_unlike_sites_e": {"O1": -1.43, "O2": -1.27}, "mean_basin_volumes_Å3": {"Ba": 23.0, "Tm": 11.8, "Re": 9.2, "O": 13.7}}, "ground_state": {"method": "r²SCAN", "program": "our DFT code", "energy_above_hull_meV_per_atom": 0, "magnetic_order_without_4f_moments": "ferromagnetic", "kind_of_order_is_decided_in_this_method": false}, "notes_on_the_results": {"notes": ["The remaining notes are on the crystal's structure and ground state.", "The magnetic order is undecided, since the lowest states are too close to rank with confidence.", "The Re ions lie on a symmetry axis and, by a rough count from the net moment, may have their d level partly filled. Uniform strains that split it led to no clearly lower state, but no run started from a Jahn–Teller distortion that alternates from ion to ion. So r²SCAN could have missed a gap that needs such a distortion, or an order of the orbitals or charges."]}, "run_times": {"this_property": ["Our DFT code, r²SCAN single point with Bader charges (15 atoms, 486 k-points, spin-polarised): 35 s on 16 vCPUs (Intel Xeon)."]}}